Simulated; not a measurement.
{"reaction": "Ta(N(CH3)2)5 + Si2H6 → Ta(N(CH3)2)4(SiH3) + SiH3N(CH3)2", "what": "Silylation in the gas: N(CH3)2 on Ta changes places with SiH3 on the Si of Si2H6.", "about": "One reaction of two uncharged molecules in the gas. The first is a precursor for atomic layer or chemical vapour deposition, a fragment of one or the product of its earlier exchanges, and the other a co-reactant, etchant, by-product or radical that it may meet. Such reactions run where doses overlap, and are only analogues of those on a surface. The reaction was listed by rule, so the same pair may react faster in another way, and its molecules may never have been made. Each is taken as a monomer, though some, such as BH3 and many of Al's, dimerise. Formulas show which atoms are joined, and no multiple bonds.", "method": {"program": "PySCF 2.15.1, in Gaussian basis sets with density fitting. Elements beyond Kr have scalar-relativistic core potentials, and lighter ones no relativity.", "search": "The learned potential OrbMol-v2 searched each molecule's shapes, conformers and spins. It sought the path from random guesses with the bonds half made, and by drawing the free molecules together, and followed each saddle down on both sides. Isomers of one complex are taken to interconvert freely.", "structures": "The lowest few forms of each molecule and the lowest path's saddles were relaxed in ωB97X-D3(BJ), in def2-TZVP with def2-SVP on C and H. So were that path's intermediates, and the reactants' complex and the deepest one where the potential binds them by over 34 kJ/mol, in one whole spin. That functional also gave the harmonic vibrations (by finite differences), the dipoles, the Mayer bond orders and the Hirshfeld charges, whose free atoms are spherical, spin-restricted Hartree–Fock ones.", "energies": "Single points on those structures in def2-TZVPD, with no counterpoise correction. ωB97M-V is the main method, and each molecule has the spin that is lowest in it. Open shells are unrestricted, and so is a singlet saddle, pair's complex or molecule with a partly filled d shell, where ωB97X-D3(BJ) finds that lower. Those states were tested for stability only in that functional, from which the others start. The d⁰ molecules of Cr, Ru and Os were tested too, unless a doubt says otherwise, but are taken as open shells only where all four functionals prefer that by 8 kJ/mol or more, since exact exchange favours it. Other singlet molecules are restricted and untested. r²SCAN has no exact exchange, and usually puts barriers too low. Spin–orbit coupling is left out, but for the levels of free O, OH and halogen atoms, which are from separate first-order PBE0 runs in our DFT code.", "thermal_terms": "Ideal gases at 1 bar, of rigid rotors with unscaled harmonic vibrations, each in one conformer. The entropy of modes under about 100 cm⁻¹ is damped by Grimme's formula. All the methods share these terms.", "rates": "Transition-state theory from the free reactants over each saddle, with Eckart's tunnelling. That is in series with their meeting, as hard spheres 5 Å across, and with the products' parting, by detailed balance with such a meeting (or for a single product, with its falling apart at kT/h). They're forward rates, in the limit of high pressure, with any complex in a steady state. An error of 10 kJ/mol changes one eightfold at 300 °C. The shared entropies' error can be tenfold too, and isn't in the spread."}, "known_errors": ["Against measurements on small molecules, ωB97M-V missed three of our five marks. Its reaction enthalpies are off by 7 kJ/mol on average (8%) in 27 cases with no transition metal, which passed, and by 20 (24%) in 14 with one, which missed. Its 16 rates of abstraction are off threefold on average, which passed. Its 12 other rates are off twentyfold, and their changes between like cases by 106%, which missed. The worst are its only two of transition metals: Ti(NMe2)4 with NH3 is ten million times too slow, for no known reason, and Fe(CO)4 with H2, which changes spin, 20,000 times too fast. Its 20 activation energies are off by 7 kJ/mol (42%), which missed. In that order CCSD(T), which lacks that Ti case, is off by 6%, 16%, elevenfold, eightfold and 21%. Four more cases have no calculated rate. Nearly all the rates are of silanes and germanes, and none is of Mo, W, Ru, Rh or Ir, nor of an exchange between centres, a silylation, an addition to an oxo or a transfer of O.", "In 47 random cases with a rate, most of them small, a separate search from other random starts gave one over ten times higher in 1 (2%), by 300,000 times, and over ten times lower in 2.", "DFT refines only the potential's lowest saddle for a stage, unless that fails. "], "molecules": {"Ta(N(CH3)2)5": {"spin": "singlet", "reacting_bonds": ["Ta–N 2.02 Å, order 1.10"], "charges_e": ["Ta +0.73"], "dipole_D": 0.64, "symmetry_number": 2}, "Si2H6": {"spin": "singlet", "reacting_bonds": ["Si–Si 2.33 Å, order 0.95"], "charges_e": ["Si +0.20"], "dipole_D": 0.0, "symmetry_number": 6}, "Ta(N(CH3)2)4(SiH3)": {"spin": "singlet", "reacting_bonds": ["Ta–Si 2.64 Å, order 0.95"], "charges_e": ["Ta +0.61"], "dipole_D": 3.76, "symmetry_number": 1}, "SiH3N(CH3)2": {"spin": "singlet", "reacting_bonds": ["Si–N 1.72 Å, order 1.11"], "charges_e": ["Si +0.34"], "dipole_D": 1.06, "symmetry_number": 1}}, "reaction_enthalpy_at_298_K_kJ_mol": {"ωB97M-V": 13.4, "PW6B95-D3(BJ)": 17.1, "PBE0-D3(BJ)": 14.8, "r²SCAN-D4": 21.9, "range": "8.5 kJ/mol, 51% of their mean size", "signs": "agree"}, "of_which_zero_point_kJ_mol": 2.6, "reaction_entropy_at_298_K_J_mol_K": 32.9, "ωB97M-V_reaction_free_energy_at_1_bar_kJ_mol": {"100 °C": 1.4, "200 °C": -1.4, "300 °C": -4.1, "400 °C": -6.7}, "paths": [{"whole_spin": "singlet", "tries": 224, "path": "The lowest found. A lower one may exist.", "stages": [{"imaginary_mode_cm-1": "128i", "enthalpy_over_the_free_reactants_at_298_K_kJ_mol": {"ωB97M-V": 91.9, "PW6B95-D3(BJ)": 73.4, "PBE0-D3(BJ)": 91.0, "r²SCAN-D4": 98.9, "range": "25.5 kJ/mol, 29% of their mean size", "signs": "agree"}, "of_which_zero_point_kJ_mol": 21.4, "entropy_at_298_K_J_mol_K": -230.5, "parting": ["Ta–N 2.27 Å, order 0.45", "Si–Si 2.39 Å, order 0.83"], "forming": ["Ta–Si 3.17 Å, order 0.26", "Si–N 2.00 Å, order 0.52"], "other_bonds_between_the_two": ["Ta–Si 3.22 Å, order 0.14"], "charge_on_the_first_reactants_atoms_e": 0.27, "structure_Å": "Ta 0.00 0.00 0.00; C 0.89 -2.22 1.97; H 0.48 -3.23 1.80; H 0.19 -1.67 2.60; H 1.84 -2.33 2.53; N 1.12 -1.53 0.71; C 2.23 -2.17 0.01; H 3.12 -2.20 0.67; H 1.99 -3.21 -0.27; H 2.50 -1.62 -0.90; C 1.52 0.72 2.62; H 1.25 0.33 3.61; H 2.23 0.03 2.16; H 2.03 1.69 2.78; N 0.34 0.91 1.78; C -0.56 1.83 2.47; H -0.82 1.43 3.48; H -1.49 1.97 1.92; H -0.08 2.81 2.62; C -1.99 -0.82 -2.40; H -2.86 -0.66 -1.76; H -1.74 0.13 -2.90; H -2.29 -1.56 -3.16; N -0.86 -1.34 -1.62; C 0.09 -1.93 -2.57; H 0.41 -1.20 -3.33; H -0.38 -2.78 -3.10; H 0.98 -2.32 -2.06; C -1.01 2.72 -0.55; H -1.28 3.10 -1.55; H 0.08 2.78 -0.44; H -1.46 3.39 0.20; N -1.49 1.34 -0.37; C -2.94 1.36 -0.32; H -3.36 0.37 -0.17; H -3.37 1.78 -1.25; H -3.29 2.00 0.52; C 1.15 1.26 -2.47; H 1.31 2.35 -2.52; H 0.11 1.06 -2.77; H 1.82 0.79 -3.22; N 1.42 0.74 -1.14; C 2.74 1.10 -0.67; H 2.84 2.20 -0.54; H 3.52 0.78 -1.40; H 2.96 0.63 0.29; Si -1.55 -2.79 -0.43; H -2.15 -3.77 0.61; H -0.25 -3.52 -0.54; H -2.58 -3.10 -1.47; Si -2.37 -1.54 1.43; H -2.24 -0.12 1.87; H -2.04 -2.33 2.63; H -3.82 -1.70 1.13"}], "lowest_complexes_found": [{"what": "the products' complex", "enthalpy_over_the_free_reactants_at_298_K_kJ_mol": {"ωB97M-V": -3.5, "PW6B95-D3(BJ)": -2.3, "PBE0-D3(BJ)": 0.5, "r²SCAN-D4": 10.7, "range": "14.2 kJ/mol, of values near zero", "signs": "differ"}, "entropy_at_298_K_J_mol_K": -149.4, "parting": ["Ta–N 4.39 Å, order 0.00", "Si–Si 3.84 Å, order 0.00"], "forming": ["Ta–Si 2.63 Å, order 0.97", "Si–N 1.72 Å, order 1.07"], "charge_on_the_first_reactants_atoms_e": 0.11}]}], "rates": {"°C": [100, 200, 300, 400], "log10_rate_constant_cm3_per_molecule_and_s": {"ωB97M-V": [-31.2, -28.3, -26.3, -24.9], "PW6B95-D3(BJ)": [-28.7, -26.2, -24.6, -23.4], "PBE0-D3(BJ)": [-31.1, -28.2, -26.2, -24.8], "r²SCAN-D4": [-32.2, -29.0, -26.9, -25.4], "range": [3.5, 2.8, 2.3, 2.0]}, "ωB97M-V_log10_chance_per_collision": [-21.7, -18.8, -16.9, -15.5], "ωB97M-V_limited_at_300_°C_by": "a saddle", "ωB97M-V_tunnelling_factor_at_the_highest_saddle": [1.0, 1.0, 1.0, 1.0]}, "run_times": ["search over shapes, conformers and spins, with the learned potential OrbMol-v2, 2 runs (41 to 46 atoms): 198 to 223 s each on 16 vCPUs (AMD EPYC, Intel Xeon).", "ωB97X-D3(BJ) relaxations and vibrations, and single points in four functionals, in PySCF, 2 runs (41 to 46 atoms): 7,591 to 8,512 s each on 32 vCPUs (AMD EPYC).", "search over shapes, conformers and spins, with the learned potential OrbMol-v2, 2 runs (8 to 13 atoms): 16 to 20 s each on 4 vCPUs (AMD EPYC, Intel Xeon).", "ωB97X-D3(BJ) relaxations and vibrations, and single points in four functionals, in PySCF, 2 runs (8 to 13 atoms): 60 to 245 s each on 4 vCPUs (AMD EPYC).", "search for a reaction's path, with the learned potential OrbMol-v2 (54 atoms): 8,820 s on 16 vCPUs (AMD EPYC).", "ωB97X-D3(BJ) saddle search and vibrations, and single points in four functionals, in PySCF (54 atoms): 21,351 s on 32 vCPUs (Intel Xeon).", "ωB97X-D3(BJ) relaxation of a complex, its vibrations, and single points in four functionals, in PySCF (54 atoms): 22,371 s on 32 vCPUs (Intel Xeon).", "search for a reaction's path, with the learned potential OrbMol-v2 (54 atoms): 4,343 s on 32 vCPUs (AMD EPYC)."]}